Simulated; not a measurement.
{"series": "Reactions of Rh(MeCp)(chd) in the gas: abstraction at C–H", "what_changes": "the other molecule", "about": "These values are gathered from the members' own records, and the series may have further members that aren't given here. A pair of members is compared in the methods that have both. The methods disagree on it if two put it in opposite orders, each by more than any stated margin, and it's otherwise too close to tell if one is within that margin. Signs are counted likewise. A percentage is null where the mean size is within the margin. Agreement between methods doesn't show that they're right.", "quantities": [{"quantity": "the reaction's enthalpy at 298 K, in kJ/mol", "methods_and_checks": ["Single points in def2-TZVPD in PySCF, on ωB97X-D3(BJ) structures (or in a few cases ωB97X-V's) that the learned potential OrbMol-v2 proposed, with harmonic thermal terms. Each is one reaction of free molecules in the gas, which was listed by rule, and the pair may react faster in another way. Against measurements on small molecules, ωB97M-V missed three of our five marks. Its reaction enthalpies are off by 7 kJ/mol on average (8%) in 27 cases with no transition metal, which passed, and by 20 (24%) in 14 with one, which missed. Its 16 rates of abstraction are off threefold on average, which passed. Its 12 other rates are off twentyfold, and their changes between like cases by 106%, which missed. The worst are its only two of transition metals: Ti(NMe2)4 with NH3 is ten million times too slow, for no known reason, and Fe(CO)4 with H2, which changes spin, 20,000 times too fast. Its 20 activation energies are off by 7 kJ/mol (42%), which missed. In that order CCSD(T), which lacks that Ti case, is off by 6%, 16%, elevenfold, eightfold and 21%. Four more cases have no calculated rate. Nearly all the rates are of silanes and germanes, and none is of Mo, W, Ru, Rh or Ir, nor of an exchange between centres, a silylation, an addition to an oxo or a transfer of O."], "members": [{"member": "Rh(MeCp)(chd) + Br → Rh(cyclo[C(CH2)CHCHCHCH])(chd) + HBr (MeCp is methylcyclopentadienyl, C6H7) (chd is 1,3-cyclohexadiene, C6H8)", "ωB97M-V": 25.8, "PW6B95-D3(BJ)": 11.5, "PBE0-D3(BJ)": 10.0, "r²SCAN-D4": -5.2}, {"member": "Rh(MeCp)(chd) + Br → Rh(cyclo[CH2CHCHCHCHCH])(MeCp) + HBr (MeCp is methylcyclopentadienyl, C6H7) (chd is 1,3-cyclohexadiene, C6H8)", "note": "Its own record has doubts.", "ωB97M-V": -19.9, "PW6B95-D3(BJ)": -28.2, "PBE0-D3(BJ)": -22.0, "r²SCAN-D4": -30.6}, {"member": "Rh(MeCp)(chd) + CH3 → Rh(cyclo[C(CH2)CHCHCHCH])(chd) + CH4 (MeCp is methylcyclopentadienyl, C6H7) (chd is 1,3-cyclohexadiene, C6H8)", "ωB97M-V": -54.7, "PW6B95-D3(BJ)": -66.1, "PBE0-D3(BJ)": -58.8, "r²SCAN-D4": -60.1}, {"member": "Rh(MeCp)(chd) + CH3 → Rh(cyclo[CH2CHCHCHCHCH])(MeCp) + CH4 (MeCp is methylcyclopentadienyl, C6H7) (chd is 1,3-cyclohexadiene, C6H8)", "ωB97M-V": -100.5, "PW6B95-D3(BJ)": -105.9, "PBE0-D3(BJ)": -90.8, "r²SCAN-D4": -85.5}, {"member": "Rh(MeCp)(chd) + Cl → Rh(cyclo[C(CH2)CHCHCHCH])(chd) + HCl (MeCp is methylcyclopentadienyl, C6H7) (chd is 1,3-cyclohexadiene, C6H8)", "note": "Its own record has doubts.", "ωB97M-V": -47.2, "PW6B95-D3(BJ)": -55.7, "PBE0-D3(BJ)": -55.3, "r²SCAN-D4": -68.2}, {"member": "Rh(MeCp)(chd) + Cl → Rh(cyclo[CH2CHCHCHCHCH])(MeCp) + HCl (MeCp is methylcyclopentadienyl, C6H7) (chd is 1,3-cyclohexadiene, C6H8)", "note": "Its own record has doubts.", "ωB97M-V": -93.0, "PW6B95-D3(BJ)": -95.4, "PBE0-D3(BJ)": -87.3, "r²SCAN-D4": -93.6}, {"member": "Rh(MeCp)(chd) + F → Rh(cyclo[C(CH2)CHCHCHCH])(chd) + HF (MeCp is methylcyclopentadienyl, C6H7) (chd is 1,3-cyclohexadiene, C6H8)", "note": "Its own record has doubts.", "ωB97M-V": -176.5, "PW6B95-D3(BJ)": -185.4, "PBE0-D3(BJ)": -181.3, "r²SCAN-D4": -195.4}, {"member": "Rh(MeCp)(chd) + F → Rh(cyclo[CH2CHCHCHCHCH])(MeCp) + HF (MeCp is methylcyclopentadienyl, C6H7) (chd is 1,3-cyclohexadiene, C6H8)", "note": "Its own record has doubts.", "ωB97M-V": -222.3, "PW6B95-D3(BJ)": -225.1, "PBE0-D3(BJ)": -213.3, "r²SCAN-D4": -220.8}, {"member": "Rh(MeCp)(chd) + H → Rh(cyclo[C(CH2)CHCHCHCH])(chd) + H2 (MeCp is methylcyclopentadienyl, C6H7) (chd is 1,3-cyclohexadiene, C6H8)", "ωB97M-V": -47.1, "PW6B95-D3(BJ)": -57.9, "PBE0-D3(BJ)": -47.7, "r²SCAN-D4": -68.9}, {"member": "Rh(MeCp)(chd) + H → Rh(cyclo[CH2CHCHCHCHCH])(MeCp) + H2 (MeCp is methylcyclopentadienyl, C6H7) (chd is 1,3-cyclohexadiene, C6H8)", "ωB97M-V": -92.9, "PW6B95-D3(BJ)": -97.6, "PBE0-D3(BJ)": -79.7, "r²SCAN-D4": -94.3}, {"member": "Rh(MeCp)(chd) + NH2 → Rh(cyclo[C(CH2)CHCHCHCH])(chd) + NH3 (MeCp is methylcyclopentadienyl, C6H7) (chd is 1,3-cyclohexadiene, C6H8)", "ωB97M-V": -63.1, "PW6B95-D3(BJ)": -71.2, "PBE0-D3(BJ)": -67.3, "r²SCAN-D4": -70.2}, {"member": "Rh(MeCp)(chd) + NH2 → Rh(cyclo[CH2CHCHCHCHCH])(MeCp) + NH3 (MeCp is methylcyclopentadienyl, C6H7) (chd is 1,3-cyclohexadiene, C6H8)", "note": "Its own record has doubts.", "ωB97M-V": -108.9, "PW6B95-D3(BJ)": -110.9, "PBE0-D3(BJ)": -99.3, "r²SCAN-D4": -95.7}, {"member": "Rh(MeCp)(chd) + O → Rh(cyclo[C(CH2)CHCHCHCH])(chd) + OH (MeCp is methylcyclopentadienyl, C6H7) (chd is 1,3-cyclohexadiene, C6H8) (O as a triplet)", "note": "Its own record has doubts.", "ωB97M-V": -45.7, "PW6B95-D3(BJ)": -52.9, "PBE0-D3(BJ)": -55.2, "r²SCAN-D4": -75.0}, {"member": "Rh(MeCp)(chd) + O → Rh(cyclo[CH2CHCHCHCHCH])(MeCp) + OH (MeCp is methylcyclopentadienyl, C6H7) (chd is 1,3-cyclohexadiene, C6H8) (O as a triplet)", "note": "Its own record has doubts.", "ωB97M-V": -91.5, "PW6B95-D3(BJ)": -92.6, "PBE0-D3(BJ)": -87.2, "r²SCAN-D4": -100.4}, {"member": "Rh(MeCp)(chd) + OH → Rh(cyclo[C(CH2)CHCHCHCH])(chd) + H2O (MeCp is methylcyclopentadienyl, C6H7) (chd is 1,3-cyclohexadiene, C6H8)", "ωB97M-V": -105.6, "PW6B95-D3(BJ)": -113.3, "PBE0-D3(BJ)": -110.5, "r²SCAN-D4": -118.5}, {"member": "Rh(MeCp)(chd) + OH → Rh(cyclo[CH2CHCHCHCHCH])(MeCp) + H2O (MeCp is methylcyclopentadienyl, C6H7) (chd is 1,3-cyclohexadiene, C6H8)", "note": "Its own record has doubts.", "ωB97M-V": -151.4, "PW6B95-D3(BJ)": -153.0, "PBE0-D3(BJ)": -142.5, "r²SCAN-D4": -143.9}], "agreement": {"margin": 4.0, "all methods": {"on_each_member's_sign": {"agree": 15, "disagree": 1}, "on_each_pair's_order": {"agree": 101, "disagree": 10, "too_close_to_tell": 9}}, "PW6B95-D3(BJ) against ωB97M-V": {"on_each_member's_sign": {"agree": 16, "disagree": 0}, "on_each_pair's_order": {"agree": 113, "disagree": 0, "too_close_to_tell": 7}, "mean_difference": -6.57, "mean_absolute_difference_as_percent_of_the_mean_size": 7.3, "mean_absolute_difference_in_changes_between_members_as_percent_of_their_mean_size": 6.7}, "PBE0-D3(BJ) against ωB97M-V": {"on_each_member's_sign": {"agree": 16, "disagree": 0}, "on_each_pair's_order": {"agree": 109, "disagree": 0, "too_close_to_tell": 11}, "mean_difference": 0.394, "mean_absolute_difference_as_percent_of_the_mean_size": 7.9, "mean_absolute_difference_in_changes_between_members_as_percent_of_their_mean_size": 14.3}, "r²SCAN-D4 against ωB97M-V": {"on_each_member's_sign": {"agree": 15, "disagree": 1}, "on_each_pair's_order": {"agree": 101, "disagree": 8, "too_close_to_tell": 11}, "mean_difference": -8.24, "mean_absolute_difference_as_percent_of_the_mean_size": 14.3, "mean_absolute_difference_in_changes_between_members_as_percent_of_their_mean_size": 24.0}}}, {"quantity": "the enthalpy of the fastest path's highest saddle over the free reactants at 298 K, in kJ/mol", "methods_and_checks": ["Single points in def2-TZVPD in PySCF, on ωB97X-D3(BJ) structures (or in a few cases ωB97X-V's) that the learned potential OrbMol-v2 proposed, with harmonic thermal terms. Each is one reaction of free molecules in the gas, which was listed by rule, and the pair may react faster in another way. Against measurements on small molecules, ωB97M-V missed three of our five marks. Its reaction enthalpies are off by 7 kJ/mol on average (8%) in 27 cases with no transition metal, which passed, and by 20 (24%) in 14 with one, which missed. Its 16 rates of abstraction are off threefold on average, which passed. Its 12 other rates are off twentyfold, and their changes between like cases by 106%, which missed. The worst are its only two of transition metals: Ti(NMe2)4 with NH3 is ten million times too slow, for no known reason, and Fe(CO)4 with H2, which changes spin, 20,000 times too fast. Its 20 activation energies are off by 7 kJ/mol (42%), which missed. In that order CCSD(T), which lacks that Ti case, is off by 6%, 16%, elevenfold, eightfold and 21%. Four more cases have no calculated rate. Nearly all the rates are of silanes and germanes, and none is of Mo, W, Ru, Rh or Ir, nor of an exchange between centres, a silylation, an addition to an oxo or a transfer of O."], "members": [{"member": "Rh(MeCp)(chd) + Br → Rh(cyclo[C(CH2)CHCHCHCH])(chd) + HBr (MeCp is methylcyclopentadienyl, C6H7) (chd is 1,3-cyclohexadiene, C6H8)", "ωB97M-V": 3.7, "PW6B95-D3(BJ)": -19.1, "PBE0-D3(BJ)": -27.9, "r²SCAN-D4": -43.4}, {"member": "Rh(MeCp)(chd) + Br → Rh(cyclo[CH2CHCHCHCHCH])(MeCp) + HBr (MeCp is methylcyclopentadienyl, C6H7) (chd is 1,3-cyclohexadiene, C6H8)", "note": "Its own record has doubts.", "ωB97M-V": -9.2, "PW6B95-D3(BJ)": -32.4, "PBE0-D3(BJ)": -41.9, "r²SCAN-D4": -58.5}, {"member": "Rh(MeCp)(chd) + CH3 → Rh(cyclo[C(CH2)CHCHCHCH])(chd) + CH4 (MeCp is methylcyclopentadienyl, C6H7) (chd is 1,3-cyclohexadiene, C6H8)", "ωB97M-V": 44.4, "PW6B95-D3(BJ)": 30.9, "PBE0-D3(BJ)": 27.8, "r²SCAN-D4": 27.1}, {"member": "Rh(MeCp)(chd) + CH3 → Rh(cyclo[CH2CHCHCHCHCH])(MeCp) + CH4 (MeCp is methylcyclopentadienyl, C6H7) (chd is 1,3-cyclohexadiene, C6H8)", "ωB97M-V": 31.6, "PW6B95-D3(BJ)": 19.4, "PBE0-D3(BJ)": 14.5, "r²SCAN-D4": 11.8}, {"member": "Rh(MeCp)(chd) + Cl → Rh(cyclo[C(CH2)CHCHCHCH])(chd) + HCl (MeCp is methylcyclopentadienyl, C6H7) (chd is 1,3-cyclohexadiene, C6H8)", "note": "Its own record has doubts.", "ωB97M-V": -46.3, "PW6B95-D3(BJ)": -73.2, "PBE0-D3(BJ)": -82.0, "r²SCAN-D4": -105.3}, {"member": "Rh(MeCp)(chd) + Cl → Rh(cyclo[CH2CHCHCHCHCH])(MeCp) + HCl (MeCp is methylcyclopentadienyl, C6H7) (chd is 1,3-cyclohexadiene, C6H8)", "note": "Its own record has doubts.", "ωB97M-V": -68.1, "PW6B95-D3(BJ)": -85.3, "PBE0-D3(BJ)": -91.0, "r²SCAN-D4": -108.4}, {"member": "Rh(MeCp)(chd) + F → Rh(cyclo[C(CH2)CHCHCHCH])(chd) + HF (MeCp is methylcyclopentadienyl, C6H7) (chd is 1,3-cyclohexadiene, C6H8)", "note": "Its own record has doubts.", "ωB97M-V": -151.0, "PW6B95-D3(BJ)": -162.1, "PBE0-D3(BJ)": -158.8, "r²SCAN-D4": -194.1}, {"member": "Rh(MeCp)(chd) + F → Rh(cyclo[CH2CHCHCHCHCH])(MeCp) + HF (MeCp is methylcyclopentadienyl, C6H7) (chd is 1,3-cyclohexadiene, C6H8)", "note": "Its own record has doubts.", "ωB97M-V": -157.1, "PW6B95-D3(BJ)": -162.8, "PBE0-D3(BJ)": -161.3, "r²SCAN-D4": -192.2}, {"member": "Rh(MeCp)(chd) + H → Rh(cyclo[C(CH2)CHCHCHCH])(chd) + H2 (MeCp is methylcyclopentadienyl, C6H7) (chd is 1,3-cyclohexadiene, C6H8)", "ωB97M-V": 27.4, "PW6B95-D3(BJ)": 14.5, "PBE0-D3(BJ)": 12.1, "r²SCAN-D4": -4.8}, {"member": "Rh(MeCp)(chd) + H → Rh(cyclo[CH2CHCHCHCHCH])(MeCp) + H2 (MeCp is methylcyclopentadienyl, C6H7) (chd is 1,3-cyclohexadiene, C6H8)", "ωB97M-V": 11.0, "PW6B95-D3(BJ)": -0.6, "PBE0-D3(BJ)": -4.4, "r²SCAN-D4": -22.3}, {"member": "Rh(MeCp)(chd) + NH2 → Rh(cyclo[CH2CHCHCHCHCH])(MeCp) + NH3 (MeCp is methylcyclopentadienyl, C6H7) (chd is 1,3-cyclohexadiene, C6H8)", "note": "Its own record has doubts.", "ωB97M-V": -20.1, "PW6B95-D3(BJ)": -26.9, "PBE0-D3(BJ)": -36.9, "r²SCAN-D4": -49.8}, {"member": "Rh(MeCp)(chd) + O → Rh(cyclo[C(CH2)CHCHCHCH])(chd) + OH (MeCp is methylcyclopentadienyl, C6H7) (chd is 1,3-cyclohexadiene, C6H8) (O as a triplet)", "note": "Its own record has doubts.", "ωB97M-V": -83.9, "PW6B95-D3(BJ)": -92.3, "PBE0-D3(BJ)": -98.3, "r²SCAN-D4": -149.2}, {"member": "Rh(MeCp)(chd) + O → Rh(cyclo[CH2CHCHCHCHCH])(MeCp) + OH (MeCp is methylcyclopentadienyl, C6H7) (chd is 1,3-cyclohexadiene, C6H8) (O as a triplet)", "note": "Its own record has doubts.", "ωB97M-V": -140.8, "PW6B95-D3(BJ)": -154.2, "PBE0-D3(BJ)": -161.9, "r²SCAN-D4": -215.7}, {"member": "Rh(MeCp)(chd) + OH → Rh(cyclo[CH2CHCHCHCHCH])(MeCp) + H2O (MeCp is methylcyclopentadienyl, C6H7) (chd is 1,3-cyclohexadiene, C6H8)", "note": "Its own record has doubts.", "ωB97M-V": -62.8, "PW6B95-D3(BJ)": -67.2, "PBE0-D3(BJ)": -72.2, "r²SCAN-D4": -95.1}], "agreement": {"margin": 4.0, "all methods": {"on_each_member's_sign": {"agree": 11, "disagree": 2, "too_close_to_tell": 1}, "on_each_pair's_order": {"agree": 84, "disagree": 4, "too_close_to_tell": 3}}, "PW6B95-D3(BJ) against ωB97M-V": {"on_each_member's_sign": {"agree": 12, "disagree": 0, "too_close_to_tell": 2}, "on_each_pair's_order": {"agree": 88, "disagree": 2, "too_close_to_tell": 1}, "mean_difference": -13.6, "mean_absolute_difference_as_percent_of_the_mean_size": 22.2, "mean_absolute_difference_in_changes_between_members_as_percent_of_their_mean_size": 9.6}, "PBE0-D3(BJ) against ωB97M-V": {"on_each_member's_sign": {"agree": 12, "disagree": 1, "too_close_to_tell": 1}, "on_each_pair's_order": {"agree": 85, "disagree": 2, "too_close_to_tell": 4}, "mean_difference": -18.6, "mean_absolute_difference_as_percent_of_the_mean_size": 30.4, "mean_absolute_difference_in_changes_between_members_as_percent_of_their_mean_size": 13.3}, "r²SCAN-D4 against ωB97M-V": {"on_each_member's_sign": {"agree": 11, "disagree": 2, "too_close_to_tell": 1}, "on_each_pair's_order": {"agree": 85, "disagree": 4, "too_close_to_tell": 2}, "mean_difference": -41.3, "mean_absolute_difference_as_percent_of_the_mean_size": 67.5, "mean_absolute_difference_in_changes_between_members_as_percent_of_their_mean_size": 23.7}}}]}